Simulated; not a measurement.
{"formula": "La2Ta3Ge4", "space_group": "P2_1/c", "property": "plasma frequency and Fermi velocity", "method": {"name": "r²SCAN", "program": "The DFT code and BoltzTraP2 26.3.1", "known_error": "In our tests on 28 metals, its plasma frequencies missed the measured ones by 13% in the median and were mostly too high, most of all in the magnets Fe and FeSn, at 1.7 and 2.6 times the measured."}, "notes": ["BoltzTraP2 interpolated the bands from 1290 irreducible k-points. The sums over the Fermi surface are at 300 K, without spin–orbit coupling. The plasma frequency is Drude's, unscreened. All electrons are taken to have one mean free path λ, which isn't calculated. Correlations that make electrons heavier are left out."], "structure": {"cell": {"a": 7.31, "b": 7.283, "c": 7.218, "beta": 109.43}, "sites": [["La", "4e", 0.319, 0.1661, 0.4427], ["Ta", "2a", 0, 0, 0], ["Ta", "4e", 0.2364, 0.6685, 0.2522], ["Ge", "4e", 0.0042, 0.1339, 0.6338], ["Ge", "4e", 0.4019, 0.5483, 0.6301]], "relaxed_in": "r²SCAN", "starting_structure": "a guess, made by putting other elements into a known structure and scaling its cell"}, "values": {"plasma_frequency_eV": 2.24, "rms_fermi_velocity_1e5_m_per_s": 2.59, "resistivity_times_mean_free_path_1e-16_ohm_m2": 27.6, "lowest_plasma_frequency_eV": 1.96, "highest_plasma_frequency_eV": 2.45, "resistivity_times_mean_free_path_along_best_axis_1e-16_ohm_m2": 21.8, "resistivity_times_mean_free_path_along_worst_axis_1e-16_ohm_m2": 35.2}, "ground_state": {"method": "r²SCAN", "program": "dft", "energy_above_hull_meV_per_atom": 70, "magnetic_order": "none"}, "notes_on_the_results": {"notes": ["The plasma frequency is 2.45 eV along b, 2.27 at 3° from [10−1] and 1.96 at 2° from [101], with a root mean square of 2.24. On their own k-mesh, these sums have 0.57 states per eV and atom at the Fermi level.", "The resistivity times λ is 21.8 × 10⁻¹⁶ Ω m² along b, 29.1 at 6° from [10−1] and 35.2 at 7° from [101], with a harmonic mean of 27.6."]}, "run_times": {"this_property": ["r²SCAN single point with band energies, 8 runs (18 atoms, 150 k-points): from 44 s (bands at 65 k-points) to 1.8 min (bands at 320 k-points) on 16 vCPUs (Intel Xeon), summing to 9.6 min.", "BoltzTraP2, band interpolation and Boltzmann transport, 4 runs (18 atoms, 8 bands): from 2 s (442 irreducible k-points) to 7 s (1,290 irreducible k-points) on 4 vCPUs (AMD EPYC), summing to 15 s.", "Together these used 2.6 vCPU-hours."]}}